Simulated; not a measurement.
{"material": "Cmcm BaPdS₂(110) on I-42d CuInTe₂(103)", "family": "junctions of semiconductors and insulators", "design": {"substrate": "CuInTe2", "film": "BaPdS2", "fit": 1}, "method": "One abrupt interface between two stoichiometric slabs in vacuum, at 0 K, with the film strained to the substrate. Indices are on the axes of each space group's standard setting. Each crystal was relaxed beforehand in r²SCAN+rVV10 in VASP. The learned potential PET-MAD ranked its faces and endings, and with D3 chose the arrangement, and but for magnetic metals and some other magnets set the film's thinning and inner displacements and each slab's far face, which DFT holds as they are. r²SCAN+rVV10 in our DFT code (PAW, 480 eV, dipole correction) relaxed up to 6 Å on each side of the interface, and the same atoms of each slab alone, for up to three pairs of endings. The values are those of the pair with the highest work of separation less the cost of its two cuts, which is the potential's less what the bare slabs gain in DFT. Band edges are those of the unstrained bulk crystals in HSE06, plus any spin–orbit shift from r²SCAN in VASP, lined up by the atoms' potentials in each slab's middle, and followed to the interface along any field there.", "check_against_measurements": {"summary": "The valence offsets were compared with published measurements on 103 pairs, whatever face was measured, and the conduction offsets on 40, many of them derived from measured gaps. They were 0.91 and 0.93 eV off (root mean square). Half of the valence offsets were within 0.38 eV, but 19 missed by over 1 eV, and the worst by 3.9 eV. Sorted afterwards, those with a face that is said to be made neutral by a partly filled plane, or with a warning of a field, did no better than predicting no change, and those with a gap of over 6 eV were about 1.2 eV off. The work and the dipole are unchecked. About a fifth of the library was added after this comparison: most of its magnets, ordered alloys and semimetals, every crystal of over 24 atoms, and those with Pr, Nd or a noble gas.", "properties": {"valence offset": {"bar": "missed, with a mean error in a change of 0.92 eV, against a bar of 0.35 and 1.76 for predicting no change", "least_change_taken_as_resolved": "0.95 eV"}, "conduction offset": {"bar": "missed, with a mean error in a change of 0.70 eV, against a bar of 0.35 and 1.42 for predicting no change", "least_change_taken_as_resolved": "0.95 eV"}}}, "known_limit": "Our DFT code often warns that a k-mesh, which is shifted off Γ, lacks the crystal's symmetry. For 107 bulk crystals with that warning, the HSE06 gaps were within 0.1 eV of VASP's. Its effect on the slabs is untested.", "warnings": ["Nothing tests how far the two crystals would react in time, or whether this interface could be grown. Other faces, endings or oxygen contents can give very different values."], "caution": "Some of these results are doubtful; see the notes after them.", "substrate": {"formula": "CuInTe2", "space_group": "I-42d", "lattice_lengths_A": [6.209, 6.209, 12.407], "face": "(103)", "cells_in_the_ending": 1, "outer_planes_before_relaxing": "Cu, Te at 0.4 Å, Cu at 0.9 Å, Te at 1.4 Å", "on_the_relaxed_bare_face": "each element's outermost atom lies at a depth of 0.0 Å for Te, 1.0 Å for Cu and 2.1 Å for In", "hse06_gap_eV": 0.83, "r2scan_rvv10_gap_without_spin_orbit_coupling_eV": 0.46, "spin_orbit_coupling_included": true, "bare_ionisation_energy_eV": 5.09, "bare_electron_affinity_eV": 4.26}, "film": {"formula": "BaPdS2", "space_group": "Cmcm", "lattice_lengths_A": [6.777, 10.667, 5.605], "face": "(110)", "cells_in_the_ending": 1, "outer_planes_before_relaxing": "BaS, S at 1.2 Å, Pd₂ at 2.0 Å, S at 2.8 Å", "on_the_relaxed_bare_face": "each element's outermost atom lies at a depth of 0.0 Å for S, 0.2 Å for Ba and 1.9 Å for Pd", "note": "The lattice lengths are the unstrained crystal's, and the bare levels the strained film's.", "hse06_gap_eV": 1.2, "r2scan_rvv10_gap_without_spin_orbit_coupling_eV": 0.33, "spin_orbit_coupling_included": true, "bare_ionisation_energy_eV": 4.11, "bare_electron_affinity_eV": 2.9}, "fit": "4 cells of BaPdS₂(110) on 2 of CuInTe₂(103), with [1-10] along [010], in 139.0 Å² and 240 atoms; the film is strained by −0.2% and −1.7% in the plane and +0.8% along its normal", "values": {"valence_offset_eV": -0.6, "conduction_offset_eV": -0.23, "work_of_separation_J_per_m2": 0.59, "shortest_distance_across_A": 2.21, "interface_dipole_eV": -1.59, "alignment": "staggered (type II), with the lower conduction edge in BaPdS₂ and the higher valence edge in CuInTe₂"}, "standard_errors": {}, "definitions": {"valence_offset_eV": "The film's valence edge less the substrate's.", "conduction_offset_eV": "The film's conduction edge less the substrate's.", "work_of_separation_J_per_m2": "The energy to part the interface into two relaxed slabs, with the film still strained.", "shortest_distance_across_A": "The shortest distance between an atom of the substrate and one of the film.", "interface_dipole_eV": "How far joining raises the film's levels against the substrate's, from where a common vacuum level puts them."}, "search": ["the learned potential PET-MAD, with D3's dispersion, relaxed 64 placings of 2 pairs of endings, and has a work of separation of 0.58 J/m² for this one", "CuInTe₂ ends, before relaxing and in one cell of its face, in Cu, Te at 0.4 Å, Cu at 0.9 Å, Te at 1.4 Å", "BaPdS₂ ends, before relaxing and in one cell of its face, in BaS, S at 1.2 Å, Pd₂ at 2.0 Å, S at 2.8 Å"], "other_endings": ["in the same DFT with CuInTe₂ ending in Te, In at 0.3 Å, Te at 0.7 Å, In at 1.2 Å, which ranks 0.19 J/m² behind: valence offset −0.29 eV, conduction offset +0.09 eV, dipole −1.44 eV and work of separation 0.40 J/m², with a bare ionisation energy of 5.26 eV for CuInTe₂ and S–In nearest across (its joined cell's furthest atom, of In, moved 1.74 Å; less sure, for a rearranged joined cell)"], "bonding": "shortest distance across 2.21 Å (S–Cu, the film's atom first); contacts within 1.17 times their covalent radii and 0.7 Å of both atoms' shortest: S–Cu 3.6 per nm² at 2.21–2.32 Å, S–In 0.7 per nm² at 2.69 Å, Pd–Cu 1.4 per nm² at 2.71–2.83 Å, Ba–Cu 0.7 per nm² at 3.37 Å, Ba–Te 5.0 per nm² at 3.42–4.10 Å", "structure": {"cell_A": [[6.209, 0.0, 0.0], [0.0, 22.38, 0.0], [0.0, 0.0, 60.48]], "symbols": "Te In Te In Te Cu Te Cu Te In Te In Te Cu Te Cu Te In Te In Te Cu Te Cu Te In Te In Te Cu Te Cu Te In Te In Te Cu Te Cu Te In Te In Te Cu Te Cu Te In Te In Te Cu Te Cu Te In Te In Te Cu Te Cu Te In Te In Te Cu Te Cu Te In Te In Te Cu Te Cu Te In Te In Te Cu Te Cu Te In Te In Te Cu Te Cu Te In Te In Te Cu Te Cu Te In Te In Te Cu Te Cu Ba S S Pd Pd S S Ba Ba S S Pd Pd S S Ba Ba S S Pd Pd S S Ba Ba S S Pd Pd S S Ba Ba S S Pd Pd S S Ba Ba S S Pd Pd S S Ba Ba S S Pd Pd S S Ba Ba S S Pd Pd S S Ba Ba S S Pd Pd S S Ba Ba S S Pd Pd S S Ba Ba S S Pd Pd S S Ba Ba S S Pd Pd S S Ba Ba S S Pd Pd S S Ba Ba S S Pd Pd S S Ba Ba S S Pd Pd S S Ba Ba S S Pd Pd S S Ba", "substrate_atoms": 112, "positions_from_the_learned_potential_A": [[4.53, 6.76, 7.1], [5.68, 4.66, 8.2], [4.44, 2.16, 7.9], [2.68, 11.32, 9.2], [1.5, 8.89, 8.76], [3.19, 6.91, 9.27], [1.76, 4.77, 9.82], [3.21, 2.63, 10.14], [1.69, 0.63, 10.88], [0.01, 9.36, 11.09], [4.41, 7.27, 11.54], [0.02, 5.16, 11.99], [4.66, 2.84, 12.28], [6.21, 0.85, 12.84], [1.76, 9.88, 13.27], [3.1, 7.73, 13.7], [1.55, 5.76, 14.24], [3.1, 3.43, 14.56], [1.34, 1.28, 14.99], [6.21, 10.32, 15.42], [4.66, 7.99, 15.73], [6.21, 6.01, 16.28], [4.87, 3.86, 16.71], [6.21, 1.71, 17.14], [1.55, 10.93, 17.69], [3.1, 8.6, 18.0], [1.34, 6.45, 18.43], [3.1, 4.29, 18.86], [1.55, 1.97, 19.17], [6.21, 11.18, 19.72], [4.87, 9.03, 20.15], [6.21, 6.88, 20.58], [4.66, 4.9, 21.13], [6.21, 2.57, 21.44], [4.44, 0.42, 21.87], [3.1, 9.46, 22.3], [1.55, 7.13, 22.61], [3.1, 5.16, 23.16], [1.76, 3.01, 23.59], [3.1, 0.86, 24.02], [4.66, 10.07, 24.57], [6.21, 7.74, 24.88], [4.44, 5.59, 25.31], [6.19, 3.41, 25.74], [4.63, 1.09, 26.0], [3.14, 10.33, 26.68], [1.77, 8.16, 27.04], [3.38, 6.11, 27.6], [1.58, 4.16, 27.92], [2.94, 1.69, 28.21], [4.46, 10.85, 28.87], [5.53, 8.32, 28.4], [4.37, 6.41, 29.95], [5.53, 4.35, 29.13], [5.01, 2.0, 29.95], [4.1, 0.58, 31.87], [1.42, 17.95, 7.1], [2.57, 15.85, 8.2], [1.33, 13.35, 7.9], [5.79, 0.13, 9.2], [4.6, 20.08, 8.76], [0.09, 18.1, 9.27], [4.86, 15.96, 9.82], [0.1, 13.82, 10.14], [4.8, 11.82, 10.88], [3.12, 20.55, 11.09], [1.31, 18.46, 11.54], [3.13, 16.35, 11.99], [1.56, 14.03, 12.28], [3.1, 12.04, 12.84], [4.87, 21.07, 13.27], [6.21, 18.92, 13.7], [4.66, 16.95, 14.24], [6.21, 14.62, 14.56], [4.44, 12.47, 14.99], [3.1, 21.51, 15.42], [1.55, 19.18, 15.73], [3.1, 17.2, 16.28], [1.76, 15.05, 16.71], [3.1, 12.9, 17.14], [4.66, 22.12, 17.69], [6.21, 19.79, 18.0], [4.44, 17.64, 18.43], [6.21, 15.48, 18.86], [4.66, 13.16, 19.17], [3.1, 22.37, 19.72], [1.76, 20.22, 20.15], [3.1, 18.07, 20.58], [1.55, 16.09, 21.13], [3.1, 13.76, 21.44], [1.34, 11.61, 21.87], [6.21, 20.65, 22.3], [4.66, 18.32, 22.61], [6.21, 16.35, 23.16], [4.87, 14.2, 23.59], [6.21, 12.05, 24.02], [1.55, 21.26, 24.57], [3.1, 18.93, 24.88], [1.34, 16.78, 25.31], [3.15, 14.67, 25.8], [1.62, 12.31, 25.98], [6.16, 21.48, 26.57], [4.87, 19.32, 27.08], [0.09, 17.21, 27.54], [4.7, 15.24, 28.11], [0.11, 12.9, 28.25], [1.28, 21.9, 28.72], [3.08, 19.81, 29.25], [1.48, 17.58, 29.66], [2.92, 15.44, 30.02], [1.73, 13.16, 30.45], [3.71, 11.79, 31.29], [2.46, 1.55, 53.18], [5.52, 1.56, 53.38], [3.62, 21.14, 52.34], [5.37, 0.15, 51.5], [5.37, 19.74, 51.49], [0.86, 1.56, 50.61], [5.29, 21.14, 49.55], [2.22, 21.14, 49.42], [5.74, 1.55, 47.72], [2.66, 1.56, 47.61], [0.9, 21.12, 46.51], [2.64, 0.16, 45.7], [2.64, 19.74, 45.7], [4.38, 1.57, 44.89], [2.63, 21.14, 43.79], [5.75, 21.14, 43.68], [3.11, 1.55, 41.95], [0.02, 1.56, 41.85], [4.47, 21.12, 40.74], [0.01, 0.16, 39.94], [0.0, 19.74, 39.93], [1.74, 1.57, 39.12], [6.2, 21.14, 38.03], [3.11, 21.14, 37.91], [0.47, 1.53, 36.29], [3.58, 1.57, 36.28], [1.81, 21.12, 34.82], [3.67, 0.1, 34.47], [3.57, 19.8, 33.87], [5.29, 1.48, 33.53], [3.51, 20.85, 31.66], [0.42, 20.91, 32.09], [2.46, 7.14, 53.18], [5.52, 7.15, 53.38], [3.62, 4.36, 52.34], [5.37, 5.75, 51.5], [5.37, 2.96, 51.49], [0.86, 7.15, 50.61], [5.29, 4.35, 49.55], [2.22, 4.35, 49.42], [5.74, 7.15, 47.72], [2.66, 7.16, 47.61], [0.9, 4.34, 46.51], [2.64, 5.75, 45.7], [2.64, 2.95, 45.7], [4.38, 7.17, 44.89], [2.63, 4.35, 43.79], [5.75, 4.36, 43.68], [3.11, 7.15, 41.95], [0.02, 7.16, 41.85], [4.47, 4.34, 40.74], [0.01, 5.75, 39.94], [0.0, 2.95, 39.93], [1.74, 7.17, 39.12], [6.2, 4.35, 38.03], [3.11, 4.36, 37.91], [0.42, 7.13, 36.25], [3.55, 7.15, 36.21], [1.75, 4.31, 35.06], [3.49, 5.71, 34.27], [3.5, 2.9, 34.27], [5.25, 7.11, 33.45], [3.4, 4.31, 32.42], [0.24, 4.38, 32.36], [2.46, 12.74, 53.18], [5.52, 12.75, 53.38], [3.62, 9.95, 52.34], [5.37, 11.34, 51.5], [5.37, 8.55, 51.49], [0.86, 12.75, 50.61], [5.29, 9.95, 49.55], [2.22, 9.95, 49.42], [5.74, 12.74, 47.72], [2.66, 12.75, 47.61], [0.9, 9.93, 46.51], [2.64, 11.35, 45.7], [2.64, 8.55, 45.7], [4.38, 12.76, 44.89], [2.63, 9.95, 43.79], [5.75, 9.95, 43.68], [3.11, 12.74, 41.95], [0.02, 12.75, 41.85], [4.47, 9.93, 40.74], [0.01, 11.35, 39.94], [0.0, 8.55, 39.93], [1.74, 12.76, 39.12], [6.2, 9.95, 38.03], [3.11, 9.95, 37.91], [0.44, 12.73, 36.15], [3.57, 12.7, 36.01], [1.7, 9.9, 35.02], [3.38, 11.27, 34.08], [3.48, 8.5, 34.24], [5.01, 12.65, 33.0], [3.29, 9.71, 32.24], [0.18, 9.86, 32.31], [2.46, 18.33, 53.18], [5.52, 18.34, 53.38], [3.62, 15.54, 52.34], [5.37, 16.94, 51.5], [5.37, 14.15, 51.49], [0.86, 18.34, 50.61], [5.29, 15.54, 49.55], [2.22, 15.54, 49.42], [5.74, 18.34, 47.72], [2.66, 18.35, 47.61], [0.9, 15.53, 46.51], [2.64, 16.94, 45.7], [2.64, 14.14, 45.7], [4.38, 18.36, 44.89], [2.63, 15.54, 43.79], [5.75, 15.55, 43.68], [3.11, 18.34, 41.95], [0.02, 18.35, 41.85], [4.47, 15.53, 40.74], [0.01, 16.94, 39.94], [0.0, 14.14, 39.93], [1.74, 18.36, 39.12], [6.2, 15.54, 38.03], [3.11, 15.55, 37.91], [0.47, 18.39, 36.15], [3.6, 18.56, 35.93], [1.84, 15.6, 35.02], [3.56, 17.01, 34.12], [3.48, 14.12, 34.07], [5.32, 18.36, 33.25], [3.45, 15.61, 32.27], [0.3, 15.64, 32.34]], "relaxed_positions_A": [[4.53, 6.76, 7.1], [5.68, 4.66, 8.2], [4.44, 2.16, 7.9], [2.68, 11.32, 9.2], [1.5, 8.89, 8.76], [3.19, 6.91, 9.27], [1.76, 4.77, 9.82], [3.21, 2.63, 10.14], [1.69, 0.63, 10.88], [0.01, 9.36, 11.09], [4.41, 7.27, 11.54], [0.02, 5.16, 11.99], [4.66, 2.84, 12.28], [6.21, 0.85, 12.84], [1.76, 9.88, 13.27], [3.1, 7.73, 13.7], [1.55, 5.76, 14.24], [3.1, 3.43, 14.56], [1.34, 1.28, 14.99], [6.21, 10.32, 15.42], [4.66, 7.99, 15.73], [6.21, 6.01, 16.28], [4.87, 3.86, 16.71], [6.21, 1.71, 17.14], [1.55, 10.93, 17.69], [3.1, 8.6, 18.0], [1.34, 6.45, 18.43], [3.1, 4.29, 18.86], [1.55, 1.97, 19.17], [6.21, 11.18, 19.72], [4.87, 9.03, 20.15], [6.21, 6.88, 20.58], [4.66, 4.9, 21.13], [6.21, 2.57, 21.44], [4.44, 0.42, 21.87], [3.1, 9.46, 22.3], [1.55, 7.13, 22.61], [3.1, 5.16, 23.16], [1.76, 3.01, 23.59], [3.1, 0.86, 24.02], [4.66, 10.07, 24.57], [6.21, 7.74, 24.88], [4.44, 5.59, 25.31], [6.19, 3.41, 25.73], [4.64, 1.08, 26.0], [3.13, 10.35, 26.67], [1.78, 8.16, 27.05], [3.35, 6.08, 27.58], [1.58, 4.15, 27.94], [2.97, 1.69, 28.21], [4.46, 10.85, 28.86], [5.58, 8.33, 28.45], [4.35, 6.41, 29.93], [5.56, 4.37, 29.13], [5.04, 2.0, 29.97], [4.08, 0.6, 31.88], [1.42, 17.95, 7.1], [2.57, 15.85, 8.2], [1.33, 13.35, 7.9], [5.79, 0.13, 9.2], [4.6, 20.08, 8.76], [0.09, 18.1, 9.27], [4.86, 15.96, 9.82], [0.1, 13.82, 10.14], [4.8, 11.82, 10.88], [3.12, 20.55, 11.09], [1.31, 18.46, 11.54], [3.13, 16.35, 11.99], [1.56, 14.03, 12.28], [3.1, 12.04, 12.84], [4.87, 21.07, 13.27], [6.21, 18.92, 13.7], [4.66, 16.95, 14.24], [6.21, 14.62, 14.56], [4.44, 12.47, 14.99], [3.1, 21.51, 15.42], [1.55, 19.18, 15.73], [3.1, 17.2, 16.28], [1.76, 15.05, 16.71], [3.1, 12.9, 17.14], [4.66, 22.12, 17.69], [6.21, 19.79, 18.0], [4.44, 17.64, 18.43], [6.21, 15.48, 18.86], [4.66, 13.16, 19.17], [3.1, 22.37, 19.72], [1.76, 20.22, 20.15], [3.1, 18.07, 20.58], [1.55, 16.09, 21.13], [3.1, 13.76, 21.44], [1.34, 11.61, 21.87], [6.21, 20.65, 22.3], [4.66, 18.32, 22.61], [6.21, 16.35, 23.16], [4.87, 14.2, 23.59], [6.21, 12.05, 24.02], [1.55, 21.26, 24.57], [3.1, 18.93, 24.88], [1.34, 16.78, 25.31], [3.17, 14.69, 25.81], [1.62, 12.32, 25.98], [6.17, 21.47, 26.57], [4.88, 19.32, 27.08], [0.09, 17.21, 27.53], [4.71, 15.25, 28.12], [0.12, 12.91, 28.26], [1.28, 21.9, 28.72], [3.07, 19.79, 29.23], [1.46, 17.58, 29.67], [2.92, 15.45, 30.03], [1.73, 13.16, 30.47], [3.72, 11.81, 31.32], [2.42, 1.55, 53.2], [5.48, 1.55, 53.39], [3.58, 21.14, 52.36], [5.33, 0.15, 51.51], [5.33, 19.74, 51.51], [0.82, 1.55, 50.62], [5.25, 21.13, 49.56], [2.18, 21.13, 49.44], [5.71, 1.55, 47.73], [2.62, 1.56, 47.62], [0.86, 21.12, 46.52], [2.61, 0.15, 45.71], [2.6, 19.73, 45.71], [4.34, 1.57, 44.9], [2.59, 21.13, 43.8], [5.71, 21.14, 43.69], [3.07, 1.55, 41.97], [-0.02, 1.56, 41.86], [4.44, 21.12, 40.76], [-0.03, 0.15, 39.95], [-0.03, 19.73, 39.95], [1.71, 1.57, 39.14], [6.16, 21.13, 38.04], [3.07, 21.14, 37.93], [0.46, 1.54, 36.29], [3.58, 1.53, 36.28], [1.78, 21.12, 34.81], [3.67, 0.06, 34.5], [3.53, 19.79, 33.86], [5.28, 1.44, 33.54], [3.49, 20.86, 31.67], [0.41, 20.88, 32.08], [2.42, 7.14, 53.2], [5.48, 7.15, 53.39], [3.58, 4.35, 52.36], [5.33, 5.74, 51.51], [5.33, 2.95, 51.51], [0.82, 7.15, 50.62], [5.25, 4.35, 49.56], [2.18, 4.35, 49.44], [5.71, 7.14, 47.73], [2.62, 7.15, 47.62], [0.86, 4.33, 46.52], [2.61, 5.75, 45.71], [2.6, 2.95, 45.71], [4.34, 7.17, 44.9], [2.59, 4.35, 43.8], [5.71, 4.35, 43.69], [3.07, 7.14, 41.97], [-0.02, 7.15, 41.86], [4.44, 4.33, 40.76], [-0.03, 5.75, 39.95], [-0.03, 2.95, 39.95], [1.71, 7.17, 39.14], [6.16, 4.35, 38.04], [3.07, 4.35, 37.93], [0.41, 7.13, 36.24], [3.54, 7.13, 36.2], [1.77, 4.28, 35.06], [3.49, 5.7, 34.26], [3.49, 2.86, 34.26], [5.24, 7.11, 33.44], [3.39, 4.29, 32.42], [0.23, 4.4, 32.39], [2.42, 12.74, 53.2], [5.48, 12.74, 53.39], [3.58, 9.95, 52.36], [5.33, 11.34, 51.51], [5.33, 8.55, 51.51], [0.82, 12.74, 50.62], [5.25, 9.94, 49.56], [2.18, 9.94, 49.44], [5.71, 12.74, 47.73], [2.62, 12.75, 47.62], [0.86, 9.93, 46.52], [2.61, 11.34, 45.71], [2.6, 8.54, 45.71], [4.34, 12.76, 44.9], [2.59, 9.94, 43.8], [5.71, 9.95, 43.69], [3.07, 12.74, 41.97], [-0.02, 12.75, 41.86], [4.44, 9.93, 40.76], [-0.03, 11.34, 39.95], [-0.03, 8.54, 39.95], [1.71, 12.76, 39.14], [6.16, 9.94, 38.04], [3.07, 9.95, 37.93], [0.42, 12.72, 36.14], [3.55, 12.71, 35.99], [1.7, 9.91, 35.02], [3.37, 11.29, 34.07], [3.48, 8.49, 34.25], [4.99, 12.66, 33.01], [3.31, 9.72, 32.25], [0.2, 9.87, 32.33], [2.42, 18.33, 53.2], [5.48, 18.34, 53.39], [3.58, 15.54, 52.36], [5.33, 16.93, 51.51], [5.33, 14.14, 51.51], [0.82, 18.34, 50.62], [5.25, 15.54, 49.56], [2.18, 15.54, 49.44], [5.71, 18.33, 47.73], [2.62, 18.34, 47.62], [0.86, 15.52, 46.52], [2.61, 16.94, 45.71], [2.6, 14.14, 45.71], [4.34, 18.36, 44.9], [2.59, 15.54, 43.8], [5.71, 15.54, 43.69], [3.07, 18.33, 41.97], [-0.02, 18.34, 41.86], [4.44, 15.52, 40.76], [-0.03, 16.94, 39.95], [-0.03, 14.14, 39.95], [1.71, 18.36, 39.14], [6.16, 15.54, 38.04], [3.07, 15.54, 37.93], [0.44, 18.39, 36.15], [3.57, 18.59, 35.92], [1.83, 15.6, 35.02], [3.56, 17.02, 34.14], [3.47, 14.14, 34.07], [5.29, 18.35, 33.24], [3.43, 15.63, 32.29], [0.28, 15.62, 32.34]], "largest_force_eV_per_A": 0.034}, "notes_on_the_results": {"warnings": ["The joined cell has rearranged, moving an atom of Cu in CuInTe₂ by 2.4 Å, and another search could end elsewhere.", "The crystals have begun to react or mix, and the values include that. These atoms have lost at least half of their shortest bonds to their own crystal, and are bonded to the other: 1 Cu of CuInTe₂ (from Te to S) and 1 S of BaPdS₂ (from Pd to Cu).", "Alone, the slab of CuInTe₂ has rearranged, moving an atom of Cu by 1.6 Å. Its bare levels are that slab's, and the work is measured against it."]}, "run_times": ["structure search with the learned potential PET-MAD and D3 (240 atoms): 978 s on 16 vCPUs (AMD EPYC).", "r²SCAN+rVV10 potentials and edges of a bulk crystal in our DFT code, 2 runs (8 atoms): 7 to 9 s each on 16 vCPUs (AMD EPYC, Intel Xeon).", "HSE06 band edges of a bulk crystal in our DFT code, 2 runs (8 atoms): 12 to 14 s each on 16 vCPUs (AMD EPYC).", "r²SCAN+rVV10 relaxation of a slab in our DFT code, 2 runs (240 atoms): 821 to 2,307 s each on 60 vCPUs (Intel Xeon).", "r²SCAN+rVV10 single point of a slab in our DFT code, 2 runs (240 atoms): 429 to 1,221 s each on 60 vCPUs (AMD EPYC, Intel Xeon).", "r²SCAN+rVV10 relaxation of a slab in our DFT code, 3 runs (112 to 128 atoms): 247 to 436 s each on 16 vCPUs (AMD EPYC).", "r²SCAN+rVV10 single point of a slab in our DFT code, 3 runs (112 to 128 atoms): 183 to 311 s each on 16 vCPUs (AMD EPYC, Intel Xeon)."]}